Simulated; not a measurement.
{"material": "P-3m1 BaMg₂P₂(0001) on P-1 Bi₄O₇(010)", "family": "junctions of semiconductors and insulators", "design": {"substrate": "Bi4O7", "film": "BaMg2P2", "fit": 1}, "method": "One abrupt interface between two stoichiometric slabs in vacuum, at 0 K, with the film strained to the substrate. Indices are on the axes of each space group's standard setting. Each crystal was relaxed beforehand in r²SCAN+rVV10 in VASP. The learned potential PET-MAD ranked its faces and endings, and with D3 chose the arrangement, and but for magnetic metals and some other magnets set the film's thinning and inner displacements and each slab's far face, which DFT holds as they are. r²SCAN+rVV10 in our DFT code (PAW, 480 eV, dipole correction) relaxed up to 6 Å on each side of the interface, and the same atoms of each slab alone, for up to three pairs of endings. The values are those of the pair with the highest work of separation less the cost of its two cuts, which is the potential's less what the bare slabs gain in DFT. Band edges are those of the unstrained bulk crystals in HSE06, plus any spin–orbit shift from r²SCAN in VASP, lined up by the atoms' potentials in each slab's middle, and followed to the interface along any field there.", "check_against_measurements": {"summary": "The valence offsets were compared with published measurements on 103 pairs, whatever face was measured, and the conduction offsets on 40, many of them derived from measured gaps. They were 0.91 and 0.93 eV off (root mean square). Half of the valence offsets were within 0.38 eV, but 19 missed by over 1 eV, and the worst by 3.9 eV. Sorted afterwards, those with a face that is said to be made neutral by a partly filled plane, or with a warning of a field, did no better than predicting no change, and those with a gap of over 6 eV were about 1.2 eV off. The work and the dipole are unchecked. About a fifth of the library was added after this comparison: most of its magnets, ordered alloys and semimetals, every crystal of over 24 atoms, and those with Pr, Nd or a noble gas.", "properties": {"valence offset": {"bar": "missed, with a mean error in a change of 0.92 eV, against a bar of 0.35 and 1.76 for predicting no change", "least_change_taken_as_resolved": "0.95 eV"}, "conduction offset": {"bar": "missed, with a mean error in a change of 0.70 eV, against a bar of 0.35 and 1.42 for predicting no change", "least_change_taken_as_resolved": "0.95 eV"}}}, "warnings": ["Nothing tests how far the two crystals would react in time, or whether this interface could be grown. Other faces, endings or oxygen contents can give very different values."], "caution": "Some of these results are doubtful; see the notes after them.", "substrate": {"formula": "Bi4O7", "space_group": "P-1", "lattice_lengths_A": [6.724, 6.945, 7.801], "face": "(010)", "cells_in_the_ending": 1, "outer_planes_before_relaxing": "Bi₂, O₂ at 1.0 Å, O₂ at 1.3 Å, O₃ at 2.9 Å (the cut goes through a plane of Bi₄, and leaves it partly filled, with Bi₂)", "on_the_relaxed_bare_face": "each element's outermost atom lies at a depth of 0.0 Å for Bi and 0.7 Å for O", "hse06_gap_eV": 2.09, "r2scan_rvv10_gap_without_spin_orbit_coupling_eV": 1.45, "spin_orbit_coupling_included": true, "bare_ionisation_energy_eV": 4.86, "bare_electron_affinity_eV": 2.77}, "film": {"formula": "BaMg2P2", "space_group": "P-3m1", "lattice_lengths_A": [4.35, 4.35, 7.578], "face": "(0001)", "cells_in_the_ending": 1, "outer_planes_before_relaxing": "Mg, P at 0.8 Å, Ba at 2.9 Å", "on_the_relaxed_bare_face": "each element's outermost atom lies at a depth of 0.0 Å for Mg, 0.5 Å for P and 2.6 Å for Ba", "note": "The lattice lengths are the unstrained crystal's, and the bare levels the strained film's.", "hse06_gap_eV": 1.76, "r2scan_rvv10_gap_without_spin_orbit_coupling_eV": 1.44, "spin_orbit_coupling_included": true, "bare_ionisation_energy_eV": 4.65, "bare_electron_affinity_eV": 2.89}, "fit": "6 cells of BaMg₂P₂(0001) on 2 of Bi₄O₇(010), with [1-100] along [001], in 104.9 Å² and 266 atoms; the film is strained by +4.3% and +2.3% in the plane and −1.7% along its normal", "values": {"valence_offset_eV": 1.18, "conduction_offset_eV": 0.85, "work_of_separation_J_per_m2": 2.48, "shortest_distance_across_A": 1.93, "interface_dipole_eV": 0.97, "alignment": "staggered (type II), with the lower conduction edge in Bi₄O₇ and the higher valence edge in BaMg₂P₂"}, "standard_errors": {}, "definitions": {"valence_offset_eV": "The film's valence edge less the substrate's.", "conduction_offset_eV": "The film's conduction edge less the substrate's.", "work_of_separation_J_per_m2": "The energy to part the interface into two relaxed slabs, with the film still strained.", "shortest_distance_across_A": "The shortest distance between an atom of the substrate and one of the film.", "interface_dipole_eV": "How far joining raises the film's levels against the substrate's, from where a common vacuum level puts them."}, "search": ["the learned potential PET-MAD, with D3's dispersion, relaxed 32 placings of 2 pairs of endings, and has a work of separation of 1.35 J/m² for this one", "Bi₄O₇ ends, before relaxing and in one cell of its face, in Bi₂, O₂ at 1.0 Å, O₂ at 1.3 Å, O₃ at 2.9 Å (the cut goes through a plane of Bi₄, and leaves it partly filled, with Bi₂)", "BaMg₂P₂ ends, before relaxing and in one cell of its face, in Mg, P at 0.8 Å, Ba at 2.9 Å"], "other_endings": ["in the same DFT with Bi₄O₇ ending in another arrangement of the same planes, which ranks 1.14 J/m² behind: valence offset +1.25 eV, conduction offset +0.92 eV, dipole +1.03 eV and work of separation 1.41 J/m², with a bare ionisation energy of 4.88 eV for Bi₄O₇ and Mg–O nearest across (its joined cell's furthest atom, of Mg, moved 3.12 Å; less sure, for a rearranged joined cell and the start of a reaction or of mixing)"], "bonding": "shortest distance across 1.93 Å (Mg–O, the film's atom first); contacts within 1.17 times their covalent radii and 0.7 Å of both atoms' shortest: Mg–O 13.3 per nm² at 1.93–2.12 Å, Ba–O 2.9 per nm² at 2.54–2.66 Å, P–Bi 3.8 per nm² at 2.65–2.77 Å", "structure": {"cell_A": [[-0.148, 7.8, 0.0], [-13.448, 0.0, 0.0], [0.0, 0.0, 60.48]], "symbols": "Bi Bi O O O O O O O Bi Bi Bi Bi O O O O O O O Bi Bi Bi Bi O O O O O O O Bi Bi Bi Bi O O O O O O O Bi Bi Bi Bi O O O O O O O Bi Bi Bi Bi O O O O O O O Bi Bi Bi Bi O O O O O O O Bi Bi Bi Bi O O O O O O O Bi Bi Bi Bi O O O O O O O Bi Bi Bi Bi O O O O O O O Bi Bi Bi Bi O O O O O O O Bi Bi Bi Bi O O O O O O O Bi Bi Bi Bi O O O O O O O Bi Bi Bi Bi O O O O O O O Bi Bi Bi Bi O O O O O O O Bi Bi Bi Bi O O O O O O O Bi Bi Mg P Ba P Mg Mg P Ba P Mg Mg P Ba P Mg Mg P Ba P Mg Mg P Ba P Mg Mg P Ba P Mg Mg P Ba P Mg Mg P Ba P Mg Mg P Ba P Mg Mg P Ba P Mg Mg P Ba P Mg Mg P Ba P Mg Mg P Ba P Mg Mg P Ba P Mg Mg P Ba P Mg Mg P Ba P Mg Mg P Ba P Mg Mg P Ba P Mg", "substrate_atoms": 176, "positions_from_the_learned_potential_A": [[-3.41, 3.52, 6.66], [-6.68, 1.35, 7.04], [-5.35, 3.04, 7.3], [-5.51, 7.69, 7.51], [-2.76, 5.08, 7.79], [-2.36, 2.1, 7.73], [-3.01, 7.49, 9.4], [-0.31, 1.31, 9.18], [-0.31, 5.8, 9.52], [-5.86, 3.66, 9.74], [-2.33, 1.65, 9.83], [-2.33, 5.55, 9.79], [-5.47, 7.46, 9.66], [-4.37, 5.23, 10.17], [-4.32, 1.99, 10.19], [-1.69, 3.59, 10.37], [-1.99, 1.33, 11.87], [-2.15, 5.9, 11.87], [-5.99, 3.42, 11.94], [-5.95, 0.0, 12.19], [-4.81, 5.63, 12.89], [-1.19, 3.61, 12.93], [-4.83, 1.75, 13.08], [-1.35, 7.53, 13.12], [-6.78, 5.36, 13.82], [-0.05, 1.96, 14.03], [-4.01, 7.23, 14.16], [-4.01, 4.07, 14.17], [-4.36, 1.75, 15.65], [-1.75, 3.38, 15.76], [-1.7, 0.18, 15.94], [-0.59, 5.58, 16.18], [-3.78, 3.7, 16.23], [-3.85, 7.6, 16.23], [-0.24, 1.82, 16.28], [-5.86, 7.23, 16.52], [-5.81, 4.03, 16.7], [-3.2, 5.65, 16.81], [-3.55, 3.34, 18.29], [-3.55, 0.18, 18.31], [-0.79, 5.45, 18.43], [-0.78, 2.05, 18.65], [-6.35, 7.68, 19.34], [-2.73, 5.66, 19.38], [-6.37, 3.8, 19.54], [-2.75, 1.78, 19.57], [-1.61, 7.41, 20.27], [-1.6, 4.0, 20.49], [-5.41, 1.47, 20.61], [-5.56, 6.12, 20.62], [-5.9, 3.8, 22.1], [-3.29, 5.43, 22.21], [-3.24, 2.23, 22.39], [-2.14, 7.63, 22.64], [-5.33, 5.75, 22.69], [-5.25, 1.85, 22.69], [-1.79, 3.87, 22.73], [-0.54, 1.48, 22.98], [-0.63, 6.07, 23.16], [-4.75, 7.7, 23.27], [-5.1, 5.38, 24.75], [-5.1, 2.23, 24.76], [-2.33, 7.5, 24.88], [-2.32, 4.1, 25.1], [-1.03, 1.92, 25.8], [-4.28, 7.71, 25.84], [-1.2, 5.85, 25.99], [-4.3, 3.83, 26.03], [-3.01, 1.7, 26.68], [-3.13, 6.02, 26.95], [-13.5, 3.34, 27.16], [-0.26, 0.21, 26.9], [-0.84, 5.73, 28.43], [-4.67, 7.59, 28.41], [-4.93, 4.4, 29.1], [-3.88, 2.15, 28.95], [-6.76, 7.73, 28.99], [-0.27, 3.71, 29.2], [-3.22, 6.07, 29.09], [-2.3, 3.61, 29.19], [-2.0, 0.4, 29.31], [-6.38, 2.07, 30.07], [-6.1, 7.42, 31.92], [-7.15, 4.67, 31.18], [-3.76, 1.86, 31.11], [-3.02, 6.95, 31.94], [-1.89, 0.99, 31.53], [-4.94, 5.67, 31.98], [-10.13, 3.52, 6.66], [-13.41, 1.35, 7.04], [-12.08, 3.04, 7.3], [-12.24, 7.69, 7.51], [-9.49, 5.08, 7.79], [-9.08, 2.1, 7.73], [-9.74, 7.49, 9.4], [-7.03, 1.31, 9.18], [-7.04, 5.8, 9.52], [-12.59, 3.66, 9.74], [-9.05, 1.65, 9.83], [-9.05, 5.55, 9.79], [-12.19, 7.46, 9.66], [-11.1, 5.23, 10.17], [-11.05, 1.99, 10.19], [-8.41, 3.59, 10.37], [-8.71, 1.33, 11.87], [-8.88, 5.9, 11.87], [-12.71, 3.42, 11.94], [-12.68, 0.0, 12.19], [-11.53, 5.63, 12.89], [-7.91, 3.61, 12.93], [-11.55, 1.75, 13.08], [-8.08, 7.53, 13.12], [-13.51, 5.36, 13.82], [-6.77, 1.96, 14.03], [-10.73, 7.23, 14.16], [-10.73, 4.07, 14.17], [-11.08, 1.75, 15.65], [-8.47, 3.38, 15.76], [-8.42, 0.18, 15.94], [-7.32, 5.58, 16.18], [-10.5, 3.7, 16.23], [-10.58, 7.6, 16.23], [-6.97, 1.82, 16.28], [-12.59, 7.23, 16.52], [-12.54, 4.03, 16.7], [-9.93, 5.65, 16.81], [-10.27, 3.34, 18.29], [-10.27, 0.18, 18.31], [-7.51, 5.45, 18.43], [-7.5, 2.05, 18.65], [-13.08, 7.68, 19.34], [-9.46, 5.66, 19.38], [-13.1, 3.8, 19.54], [-9.48, 1.78, 19.57], [-8.33, 7.41, 20.27], [-8.32, 4.0, 20.49], [-12.13, 1.47, 20.61], [-12.28, 6.12, 20.62], [-12.63, 3.8, 22.1], [-10.02, 5.43, 22.21], [-9.97, 2.23, 22.39], [-8.86, 7.63, 22.64], [-12.05, 5.75, 22.69], [-11.98, 1.85, 22.69], [-8.51, 3.87, 22.73], [-7.26, 1.48, 22.98], [-7.36, 6.07, 23.16], [-11.47, 7.7, 23.27], [-11.82, 5.38, 24.75], [-11.82, 2.23, 24.76], [-9.06, 7.5, 24.88], [-9.05, 4.1, 25.1], [-7.75, 1.92, 25.8], [-11.0, 7.71, 25.84], [-7.92, 5.85, 25.99], [-11.02, 3.83, 26.03], [-9.76, 1.65, 26.82], [-9.88, 6.05, 26.97], [-6.68, 3.18, 27.24], [-7.0, 0.22, 26.91], [-7.56, 5.75, 28.37], [-11.55, 7.44, 28.42], [-11.84, 4.57, 29.51], [-10.31, 2.06, 29.21], [-13.53, 7.68, 28.93], [-6.95, 3.9, 29.22], [-9.95, 6.0, 29.09], [-9.0, 3.69, 28.83], [-8.96, 0.37, 29.58], [-13.0, 1.8, 29.66], [-0.17, 6.9, 30.87], [-0.33, 3.86, 31.42], [-9.53, 2.53, 31.38], [-10.99, 7.57, 31.75], [-8.92, 0.56, 31.83], [-12.3, 5.47, 31.66], [-6.87, 1.99, 53.82], [-4.64, 3.29, 53.32], [-4.59, 0.69, 51.19], [-6.86, 1.99, 49.16], [-4.63, 3.29, 48.41], [-6.86, 1.98, 46.56], [-4.64, 3.29, 45.81], [-4.59, 0.69, 43.76], [-6.86, 1.99, 41.7], [-4.63, 3.29, 40.96], [-6.86, 1.98, 39.11], [-4.64, 3.29, 38.36], [-4.61, 0.85, 36.22], [-6.95, 2.07, 34.05], [-5.54, 1.57, 31.84], [-11.35, 1.99, 53.82], [-9.12, 3.29, 53.32], [-9.08, 0.69, 51.19], [-11.34, 1.99, 49.16], [-9.12, 3.29, 48.41], [-11.34, 1.98, 46.56], [-9.12, 3.29, 45.81], [-9.07, 0.69, 43.76], [-11.34, 1.99, 41.7], [-9.12, 3.29, 40.96], [-11.34, 1.98, 39.11], [-9.12, 3.29, 38.36], [-9.09, 0.77, 36.21], [-11.54, 2.04, 34.44], [-8.42, 3.83, 32.45], [-9.18, 5.89, 53.82], [-6.96, 7.19, 53.32], [-6.91, 4.59, 51.19], [-9.17, 5.89, 49.16], [-6.95, 7.19, 48.41], [-9.18, 5.88, 46.56], [-6.95, 7.19, 45.81], [-6.91, 4.59, 43.76], [-9.17, 5.89, 41.7], [-6.95, 7.19, 40.96], [-9.18, 5.88, 39.11], [-6.95, 7.19, 38.36], [-7.0, 4.52, 36.18], [-9.12, 6.0, 34.22], [-6.92, 7.3, 33.71], [-2.38, 1.99, 53.82], [-0.16, 3.29, 53.32], [-0.11, 0.69, 51.19], [-2.37, 1.99, 49.16], [-0.15, 3.29, 48.41], [-2.38, 1.98, 46.56], [-0.16, 3.29, 45.81], [-0.11, 0.69, 43.76], [-2.37, 1.99, 41.7], [-0.15, 3.29, 40.96], [-2.38, 1.98, 39.11], [-0.16, 3.29, 38.36], [-0.09, 0.63, 36.39], [-2.17, 1.75, 34.32], [-0.2, 3.2, 33.33], [-0.22, 5.89, 53.82], [-11.44, 7.19, 53.32], [-11.39, 4.59, 51.19], [-0.21, 5.89, 49.16], [-11.43, 7.19, 48.41], [-0.21, 5.88, 46.56], [-11.44, 7.19, 45.81], [-11.39, 4.59, 43.76], [-0.21, 5.89, 41.7], [-11.43, 7.19, 40.96], [-0.21, 5.88, 39.11], [-11.44, 7.19, 38.36], [-11.3, 4.6, 36.18], [-0.14, 5.82, 34.27], [-11.5, 7.51, 33.63], [-4.7, 5.89, 53.82], [-2.47, 7.19, 53.32], [-2.43, 4.59, 51.19], [-4.69, 5.89, 49.16], [-2.47, 7.19, 48.41], [-4.69, 5.88, 46.56], [-2.47, 7.19, 45.81], [-2.42, 4.59, 43.76], [-4.69, 5.89, 41.7], [-2.47, 7.19, 40.96], [-4.69, 5.88, 39.11], [-2.47, 7.19, 38.36], [-2.39, 4.43, 36.26], [-4.74, 5.96, 34.61], [-2.45, 6.91, 33.79]], "relaxed_positions_A": [[-3.41, 3.52, 6.66], [-6.68, 1.35, 7.04], [-5.35, 3.04, 7.3], [-5.51, 7.69, 7.51], [-2.76, 5.08, 7.79], [-2.36, 2.1, 7.73], [-3.01, 7.49, 9.4], [-0.31, 1.31, 9.18], [-0.31, 5.8, 9.52], [-5.86, 3.66, 9.74], [-2.33, 1.65, 9.83], [-2.33, 5.55, 9.79], [-5.47, 7.46, 9.66], [-4.37, 5.23, 10.17], [-4.32, 1.99, 10.19], [-1.69, 3.59, 10.37], [-1.99, 1.33, 11.87], [-2.15, 5.9, 11.87], [-5.99, 3.42, 11.94], [-5.95, 0.0, 12.19], [-4.81, 5.63, 12.89], [-1.19, 3.61, 12.93], [-4.83, 1.75, 13.08], [-1.35, 7.53, 13.12], [-6.78, 5.36, 13.82], [-0.05, 1.96, 14.03], [-4.01, 7.23, 14.16], [-4.01, 4.07, 14.17], [-4.36, 1.75, 15.65], [-1.75, 3.38, 15.76], [-1.7, 0.18, 15.94], [-0.59, 5.58, 16.18], [-3.78, 3.7, 16.23], [-3.85, 7.6, 16.23], [-0.24, 1.82, 16.28], [-5.86, 7.23, 16.52], [-5.81, 4.03, 16.7], [-3.2, 5.65, 16.81], [-3.55, 3.34, 18.29], [-3.55, 0.18, 18.31], [-0.79, 5.45, 18.43], [-0.78, 2.05, 18.65], [-6.35, 7.68, 19.34], [-2.73, 5.66, 19.38], [-6.37, 3.8, 19.54], [-2.75, 1.78, 19.57], [-1.61, 7.41, 20.27], [-1.6, 4.0, 20.49], [-5.41, 1.47, 20.61], [-5.56, 6.12, 20.62], [-5.9, 3.8, 22.1], [-3.29, 5.43, 22.21], [-3.24, 2.23, 22.39], [-2.14, 7.63, 22.64], [-5.33, 5.75, 22.69], [-5.25, 1.85, 22.69], [-1.79, 3.87, 22.73], [-0.54, 1.48, 22.98], [-0.63, 6.07, 23.16], [-4.75, 7.7, 23.27], [-5.1, 5.38, 24.75], [-5.1, 2.23, 24.76], [-2.33, 7.5, 24.88], [-2.32, 4.1, 25.1], [-1.03, 1.92, 25.8], [-4.28, 7.71, 25.84], [-1.2, 5.85, 25.99], [-4.3, 3.83, 26.03], [-3.02, 1.7, 26.64], [-3.16, 6.05, 26.94], [-13.83, 3.3, 27.3], [-0.19, 0.26, 26.94], [-0.9, 5.77, 28.38], [-4.6, 7.89, 28.39], [-5.05, 4.84, 29.01], [-3.66, 2.05, 29.0], [-6.85, 7.63, 29.06], [0.06, 3.95, 29.21], [-3.25, 6.31, 29.05], [-1.72, 3.71, 30.33], [-2.06, 0.62, 29.35], [-6.06, 1.96, 29.8], [-5.91, 7.16, 31.73], [-6.72, 4.34, 31.4], [-3.77, 1.76, 31.21], [-2.32, 6.79, 31.84], [-1.79, 1.21, 31.64], [-4.84, 5.32, 31.83], [-10.13, 3.52, 6.66], [-13.41, 1.35, 7.04], [-12.08, 3.04, 7.3], [-12.24, 7.69, 7.51], [-9.49, 5.08, 7.79], [-9.08, 2.1, 7.73], [-9.74, 7.49, 9.4], [-7.03, 1.31, 9.18], [-7.04, 5.8, 9.52], [-12.59, 3.66, 9.74], [-9.05, 1.65, 9.83], [-9.05, 5.55, 9.79], [-12.19, 7.46, 9.66], [-11.1, 5.23, 10.17], [-11.05, 1.99, 10.19], [-8.41, 3.59, 10.37], [-8.71, 1.33, 11.87], [-8.88, 5.9, 11.87], [-12.71, 3.42, 11.94], [-12.68, 0.0, 12.19], [-11.53, 5.63, 12.89], [-7.91, 3.61, 12.93], [-11.55, 1.75, 13.08], [-8.08, 7.53, 13.12], [-13.51, 5.36, 13.82], [-6.77, 1.96, 14.03], [-10.73, 7.23, 14.16], [-10.73, 4.07, 14.17], [-11.08, 1.75, 15.65], [-8.47, 3.38, 15.76], [-8.42, 0.18, 15.94], [-7.32, 5.58, 16.18], [-10.5, 3.7, 16.23], [-10.58, 7.6, 16.23], [-6.97, 1.82, 16.28], [-12.59, 7.23, 16.52], [-12.54, 4.03, 16.7], [-9.93, 5.65, 16.81], [-10.27, 3.34, 18.29], [-10.27, 0.18, 18.31], [-7.51, 5.45, 18.43], [-7.5, 2.05, 18.65], [-13.08, 7.68, 19.34], [-9.46, 5.66, 19.38], [-13.1, 3.8, 19.54], [-9.48, 1.78, 19.57], [-8.33, 7.41, 20.27], [-8.32, 4.0, 20.49], [-12.13, 1.47, 20.61], [-12.28, 6.12, 20.62], [-12.63, 3.8, 22.1], [-10.02, 5.43, 22.21], [-9.97, 2.23, 22.39], [-8.86, 7.63, 22.64], [-12.05, 5.75, 22.69], [-11.98, 1.85, 22.69], [-8.51, 3.87, 22.73], [-7.26, 1.48, 22.98], [-7.36, 6.07, 23.16], [-11.47, 7.7, 23.27], [-11.82, 5.38, 24.75], [-11.82, 2.23, 24.76], [-9.06, 7.5, 24.88], [-9.05, 4.1, 25.1], [-7.75, 1.92, 25.8], [-11.0, 7.71, 25.84], [-7.92, 5.85, 25.99], [-11.02, 3.83, 26.03], [-9.69, 1.75, 26.88], [-9.88, 6.02, 26.93], [-6.85, 3.26, 27.23], [-7.04, 0.22, 26.97], [-7.85, 5.58, 28.45], [-11.36, 7.61, 28.35], [-11.47, 4.33, 28.5], [-10.14, 1.86, 29.08], [-13.44, 7.72, 29.01], [-6.85, 3.86, 29.25], [-10.04, 5.99, 29.09], [-8.73, 3.4, 29.98], [-8.81, 0.3, 29.61], [-12.66, 2.19, 30.12], [1.14, 7.92, 32.7], [0.49, 5.43, 30.73], [-10.31, 2.75, 32.28], [-10.61, 9.13, 35.06], [-9.52, 0.91, 33.2], [-11.64, 5.94, 32.5], [-6.56, 1.47, 53.76], [-4.34, 2.77, 53.26], [-4.29, 0.17, 51.13], [-6.55, 1.47, 49.1], [-4.33, 2.77, 48.35], [-6.56, 1.47, 46.5], [-4.34, 2.77, 45.75], [-4.29, 0.17, 43.7], [-6.55, 1.47, 41.64], [-4.33, 2.77, 40.9], [-6.56, 1.47, 39.05], [-4.34, 2.77, 38.3], [-4.33, 0.29, 36.4], [-7.03, 1.68, 33.89], [-5.6, 1.36, 31.72], [-11.05, 1.47, 53.76], [-8.82, 2.77, 53.26], [-8.78, 0.17, 51.13], [-11.04, 1.47, 49.1], [-8.82, 2.77, 48.35], [-11.04, 1.47, 46.5], [-8.82, 2.77, 45.75], [-8.77, 0.17, 43.7], [-11.04, 1.47, 41.64], [-8.82, 2.77, 40.9], [-11.04, 1.47, 39.05], [-8.82, 2.77, 38.3], [-8.75, 0.11, 36.48], [-13.61, 2.79, 34.03], [-8.57, 3.78, 32.07], [-8.88, 5.37, 53.76], [-6.66, 6.67, 53.26], [-6.61, 4.07, 51.13], [-8.87, 5.37, 49.1], [-6.65, 6.67, 48.35], [-8.87, 5.37, 46.5], [-6.65, 6.67, 45.75], [-6.6, 4.07, 43.7], [-8.87, 5.37, 41.64], [-6.65, 6.67, 40.9], [-8.87, 5.37, 39.05], [-6.65, 6.67, 38.3], [-6.76, 4.06, 36.1], [-8.98, 5.62, 34.06], [-6.85, 6.95, 33.46], [-2.08, 1.47, 53.76], [0.14, 2.77, 53.26], [0.19, 0.17, 51.13], [-2.07, 1.47, 49.1], [0.15, 2.77, 48.35], [-2.08, 1.47, 46.5], [0.14, 2.77, 45.75], [0.19, 0.17, 43.7], [-2.07, 1.47, 41.64], [0.15, 2.77, 40.9], [-2.08, 1.47, 39.05], [0.14, 2.77, 38.3], [0.68, 0.25, 35.84], [-2.04, 1.61, 34.36], [-1.25, 5.17, 31.6], [0.09, 5.37, 53.76], [-11.14, 6.67, 53.26], [-11.09, 4.07, 51.13], [0.1, 5.37, 49.1], [-11.13, 6.67, 48.35], [0.09, 5.37, 46.5], [-11.14, 6.67, 45.75], [-11.09, 4.07, 43.7], [0.1, 5.37, 41.64], [-11.13, 6.67, 40.9], [0.09, 5.37, 39.05], [-11.14, 6.67, 38.3], [-11.01, 3.75, 35.92], [-0.3, 5.08, 34.07], [-12.25, 9.8, 32.01], [-4.4, 5.37, 53.76], [-2.17, 6.67, 53.26], [-2.13, 4.07, 51.13], [-4.39, 5.37, 49.1], [-2.16, 6.67, 48.35], [-4.39, 5.37, 46.5], [-2.17, 6.67, 45.75], [-2.12, 4.07, 43.7], [-4.39, 5.37, 41.64], [-2.16, 6.67, 40.9], [-4.39, 5.37, 39.05], [-2.17, 6.67, 38.3], [-2.17, 4.07, 36.43], [-4.61, 5.66, 34.45], [-2.42, 6.78, 33.77]], "largest_force_eV_per_A": 0.054}, "notes_on_the_results": {"warnings": ["Bi₄O₇'s bare levels, and so the dipole, are those of its partly filled plane, and may be far from a real surface's. So may the line-up, where the crystals hardly bond.", "The joined cell has rearranged, moving an atom of O in Bi₄O₇ by 4.6 Å and an atom of Mg in BaMg₂P₂ by 3.6 Å, and another search could end elsewhere.", "The crystals have begun to react or mix, and the values include that. These atoms have lost at least half of their shortest bonds to their own crystal, and are bonded to the other: 5 O of Bi₄O₇ (from Bi to Mg), 1 O of Bi₄O₇ (from Bi to Ba), 3 Mg of BaMg₂P₂ (from P to O) and 1 P of BaMg₂P₂ (from Mg to Bi)."]}, "run_times": ["structure search with the learned potential PET-MAD and D3 (266 atoms): 779 s on 16 vCPUs (Intel Xeon).", "r²SCAN+rVV10 potentials and edges of a bulk crystal in our DFT code, 2 runs (5 to 22 atoms): 4 to 9 s each on 16 vCPUs (AMD EPYC).", "HSE06 band edges of a bulk crystal in our DFT code (22 atoms): 31 s on 60 vCPUs (AMD EPYC).", "HSE06 band edges of a bulk crystal in our DFT code (5 atoms): 8 s on 16 vCPUs (AMD EPYC).", "r²SCAN+rVV10 relaxation of a slab in our DFT code, 6 runs (90 to 266 atoms): 71 to 4,075 s each on 16 vCPUs (Intel Xeon).", "r²SCAN+rVV10 single point of a slab in our DFT code, 2 runs (266 atoms): 286 to 579 s each on 60 vCPUs (Intel Xeon).", "r²SCAN+rVV10 single point of a slab in our DFT code, 3 runs (90 to 176 atoms): 22 to 324 s each on 16 vCPUs (AMD EPYC, Intel Xeon)."]}